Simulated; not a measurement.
{"formula": "Rb2YP2S7", "space_group": "C2", "property": "effective masses", "method": {"name": "r²SCAN+rVV10 without spin–orbit coupling or phonons, as the bare bands' conductivity masses, averaged over each edge's carriers at 300 K", "program": "The DFT code and BoltzTraP2 26.3.1", "known_error": "In our tests against HSE06 with spin–orbit coupling, r²SCAN's mean masses were 8% off for the electrons of 12 semiconductors and 13% off for the holes of nine, which were mostly too light."}, "notes": ["A carrier's mass is the harmonic mean over directions.", "The distance to the next band is the least at one k-point, among the states within 0.1 eV of the edge.", "Coordinates of k are in the reciprocal axes of the conventional cell.", "The remaining notes are on the crystal's structure and ground state.", "The gap in r²SCAN+rVV10 is typically 20 to 30% too narrow, by our tests."], "values": {"electron_mass_mₑ": 1.1, "electron_masses_by_direction_mₑ": {"along b": 0.5, "at 3° from c": 1.9, "at 3° from the normal to the bc plane": 4.7}, "electron_density_of_states_mass_mₑ": 1.9, "effective_density_of_conduction_states_at_300_K_per_cm3": 6.6e+19, "conduction_bottom_at": "near k = (0.81, 0, −0.55)", "distance_to_the_next_conduction_band_eV": 0.15, "hole_mass_mₑ": 1.4, "hole_masses_by_direction_mₑ": {"along b": 0.79, "at 27° from [101]": 1.8, "at 16° from [10−1]": 3.2}, "hole_density_of_states_mass_mₑ": 2.1, "effective_density_of_valence_states_at_300_K_per_cm3": 7.8e+19, "valence_top_at": "near k = (0.28, 0, −0.5)", "distance_to_the_next_valence_band_eV": 0.07}, "structure": {"cell": {"a": 20.6, "b": 6.769, "c": 9.292, "beta": 108.96}, "sites": [["Rb", "4c", 0.0191, 0, 0.2596], ["Rb", "4c", 0.1962, 0.4952, 0.3401], ["Y", "4c", 0.1554, 0.5226, 0.8402], ["P", "4c", 0.0492, 0.5007, 0.4758], ["P", "4c", 0.1659, 0.9844, 0.052], ["S", "4c", 0.0219, 0.4956, 0.25], ["S", "4c", 0.0998, 0.7488, 0.5791], ["S", "4c", 0.1025, 0.2635, 0.5889], ["S", "4c", 0.1013, 0.7509, 0.0259], ["S", "4c", 0.1082, 0.2343, 0.0035], ["S", "4c", 0.224, 0.9278, 0.914], ["S", "4c", 0.2334, 0.996, 0.2699]], "relaxed_in": "r²SCAN+rVV10", "starting_structure": "a guess, made by putting other elements into another crystal's structure, and relaxing or resizing it with learned potentials"}, "ground_state": {"method": "r²SCAN+rVV10", "program": "dft", "energy_above_hull_meV_per_atom": 0, "magnetic_order": "none"}, "run_times": {"this_property": ["r²SCAN+rVV10 single point with band energies, 5 runs (24 atoms, 16 k-points): from 35 s (bands at 249 k-points) to 2.8 min (bands at 320 k-points) on 16 vCPUs, summing to 6.8 min.", "r²SCAN+rVV10 single point with band energies (24 atoms, 16 k-points, bands at 2 k-points): 17 s on 4 vCPUs (Intel Xeon).", "BoltzTraP2, band interpolation and Boltzmann transport (24 atoms, 7 bands, 466 irreducible k-points): 4 s on 4 vCPUs (AMD EPYC).", "Together these used 1.8 vCPU-hours."]}}